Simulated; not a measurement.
{"property": "migration barrier, by several methods", "host": "Si", "host_structure": "diamond-cubic", "defect": "interstitial Cu", "charge": 0, "unpaired_electrons": 1, "definition": "The highest point of the lowest path that was found on which the guest can travel without end in at least one direction, counted from the defect's lowest form (a form is a relaxed local minimum), at a fixed charge and spin. As for diffusion in equilibrium, the path needn't pass through that form, though a guest that starts there has to get out of it first. The guest may take a host atom's site while that atom stays beside it (within 3.3 Å for the lowest form, unless the path has a lower one, and about 4.7 Å on the way, or 0.3 Å more in the larger cell). It leaves out the energy to form the defect, and any trapping at others. That path is r²SCAN's, for travel in all three dimensions. A rough first look in r²SCAN tried the charges +2, +1 and 0, and set aside +2, for which it had no lowest form that held its carriers. This one was taken as the lowest of the rest over part of the gap. It needn't be the stable one at a given Fermi level.", "in_every_method": "The structures are r²SCAN's, in fixed supercells on the host's r²SCAN lattice, and the other methods' values are at those. A method shares the doubts of those that it builds on. There is no zero-point, thermal or spin–orbit term, and the two functionals have no added dispersion term. The number of unpaired electrons is held.", "check_against_measurements": "The measured barriers were of guests and vacancies, mostly in silicon, all under 2.1 eV, and none of a halogen. RPA+ and CCSD(T) came no nearer than r²SCAN. The search can miss a lower form or path, which no later method would mend, and a measured barrier can include trapping or be along a harder direction.", "methods": [{"method": "r²SCAN", "program": "dft", "how": "Plane-wave PAW DFT, on the host's r²SCAN lattice, with the supercell fixed and all atoms free. Forms were relaxed from many starts and joined by climbing-image elastic bands, in r²SCAN at 420 eV, in 64 sites with 2×2×2 k-points. The search then went on from its low forms and hops in 216 sites with one mean-value k-point. In all it took 31 relaxations and 9 bands in r²SCAN. r²SCAN's barrier is from single points on the deciding structures, at 520 eV with 2×2×2 k-points. Those runs were made earlier, and aren't among the times below.", "known_error": "It missed 20 measured barriers in covalent semiconductors by 0.11 eV on average (at worst 0.75 too low).", "doubts": ["Some of these results are doubtful; see the notes after them."], "barrier_eV": 0.18, "notes_on_the_results": {"doubts": ["At the lowest form or the saddle a carrier is only weakly bound, and spreads over much of the supercell."]}}, {"method": "HSE06", "program": "dft", "how": "r²SCAN's value, plus the change from r²SCAN to HSE06 in self-consistent single points, in 64 sites at 520 eV with 2×2×2 k-points.", "known_error": "It missed 20 measured barriers in covalent semiconductors by 0.14 eV on average (at worst 0.76 too low).", "barrier_eV": 0.24}, {"method": "RPA+ on r²SCAN's orbitals", "program": "dft", "how": "r²SCAN's value, plus the change from r²SCAN to exact exchange with random-phase correlation and a local short-range correction, evaluated once on r²SCAN's orbitals. That is for the whole cell of 64 sites at 500 eV, without the cores' correlation, at one k-point.", "known_error": "It missed 19 measured barriers in covalent semiconductors by 0.11 eV on average (at worst 0.78 too low). Another k-point moved its change by up to 0.24 eV in a test with a small gap, and by 0.03 or less in four others.", "why_null": "At none of the three k-points that were tried did every structure converge with a gap of over 0.15 eV.", "barrier_eV": null}, {"method": "RPA+ on HSE06's orbitals", "program": "dft", "how": "HSE06's value, plus the change from HSE06 to exact exchange with random-phase correlation and a local short-range correction, evaluated once on HSE06's orbitals. That is for the whole cell of 64 sites at 500 eV, without the cores' correlation, at the one k-point (½, ½, 0).", "known_error": "It missed 20 measured barriers in covalent semiconductors by 0.11 eV on average (at worst 0.77 too low). Other k-points moved its change by up to 0.05 eV in five hops in Si and Ge.", "doubts": ["Some of these results are doubtful; see the notes after them."], "barrier_eV": 0.24, "each_run_with_its_scf": ["11.4 minutes on 32 vCPUs, with 25 GiB", "12.6 minutes on 32 vCPUs, with 25 GiB"], "notes_on_the_results": {"doubts": ["HSE06's gap at that k-point is only 0.32 eV in one structure, and the RPA is unsure at small gaps.", "The program warned of gap_may_close and lost_moment, as given below."]}}, {"method": "CCSD(T) embedded in RPA+", "program": "dft", "how": "The value in RPA+ on HSE06's orbitals, plus the change when coupled cluster with singles, doubles and perturbative triples replaces it for 63 electrons on and around 1 Cu and 7 Si, in the same cell and at the same k-point. It keeps about 8 to 11 virtual natural orbitals for each occupied one, with an MP2 correction for more. The rest of the crystal stays in RPA+.", "known_error": "It missed 20 measured barriers in covalent semiconductors by 0.11 eV on average (at worst 0.73 too low). A larger region or more virtual orbitals moved it by up to 0.03 eV in five simple closed-shell hops.", "doubts": ["Some of these results are doubtful; see the notes after them."], "barrier_eV": 0.22, "each_run_with_its_scf_and_rpa": ["35.5 minutes on 60 vCPUs, with 92 GiB", "38.7 minutes on 60 vCPUs, with 92 GiB"], "notes_on_the_results": {"doubts": ["The region's orbitals weren't clearly set apart from the rest in both structures, so the two regions may not be alike.", "The program warned of gap_may_close and lost_moment, as given below."]}}], "warnings_in_those_runs": {"lost_moment": "An atom or the cell lost its initial magnetic moment.", "gap_may_close": "In an SCF for embedding: The band gap may be spurious or overestimated because this calculation uses exact exchange with too few k-points.", "correlation_precision": "With these settings, the correlated method runs partly below double precision."}, "structures": {"about": "r²SCAN's places in the smaller cell, in Å, of the atoms near the change, at the minimum and then at the saddle, where like atoms are paired by nearness. The saddle needn't lie beside the minimum, so the arrows needn't show a single hop, and an atom's periodic image may be nearer to the guest than the place that is shown. A star marks CCSD(T)'s region.", "unit_cell_ang": [[5.444, 0.0, 0.0], [0.0, 5.444, 0.0], [0.0, 0.0, 5.444]], "supercell_ang": [[0.0, -10.888, 0.0], [-10.888, 0.0, 0.0], [0.0, 0.0, -10.888]], "atoms": ["Cu* 0.00 0.00 0.00 → 0.65 -0.66 -0.67", "Si* 2.71 0.02 0.01 → 2.78 0.04 0.03", "Si* 1.38 -1.38 1.41 → 1.36 -1.37 1.45", "Si* -0.03 -2.72 0.01 → -0.05 -2.79 0.03", "Si* 1.37 1.42 -1.39 → 1.36 1.46 -1.37", "Si* -0.03 0.02 -2.73 → -0.05 0.04 -2.79", "Si* -1.42 -1.38 -1.39 → -1.47 -1.37 -1.37", "Si* -1.42 1.40 1.40 → -1.37 1.36 1.35", "Si -0.02 0.01 2.75 → -0.03 0.02 2.75", "Si -0.03 2.75 0.01 → -0.03 2.76 0.01", "Si -2.76 0.02 0.01 → -2.77 0.02 0.01"]}, "run_times": ["r²SCAN single point, in the DFT code, 2 runs (65 atoms): 23 to 24 s each on 16 vCPUs (AMD EPYC).", "HSE06 single point, in the DFT code, 2 runs (65 atoms): 178 to 185 s each on 16 vCPUs (AMD EPYC).", "RPA+ single point on r²SCAN's orbitals, in the DFT code, 6 runs (65 atoms): 508 to 722 s each on 32 vCPUs (AMD EPYC).", "RPA+ single point on HSE06's orbitals, in the DFT code, 2 runs (65 atoms): 685 to 755 s each on 32 vCPUs (AMD EPYC).", "CCSD(T) within RPA+ single point on HSE06's orbitals, in the DFT code, 4 runs (65 atoms): 2,132 to 3,988 s each on 60 vCPUs (AMD EPYC, Intel Xeon)."]}